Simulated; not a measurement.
{"series": "Substitutes for W, and its vacancy, at the 1/2⟨111⟩ screw dislocation in W", "what_changes": "the defect", "about": "These values are gathered from the members' own records, and the series may have further members that aren't given here. A pair of members is compared in the methods that have both. The methods disagree on it if two put it in opposite orders, each by more than any stated margin, and it's otherwise too close to tell if one is within that margin. Signs are counted likewise. A percentage is null where the mean size is within the margin. Agreement between methods doesn't show that they're right.", "quantities": [{"quantity": "the binding energy at the best place found, in eV (positive for attraction)", "methods_and_checks": ["Plane-wave PAW DFT, on periodic arrays of dislocations 1 to 4 nm apart. PBEsol relaxed the structures, or RPBE those of Fe, Co and Ni, and the other methods are single points. This kind of calculation narrowly missed its check against measurements. r²SCAN gave 9 of 13 bindings within a factor of 1.5 (median error 18%), while H in Al, N in Fe, O in Ta and Ag in Al were 36 to 70% too weak. Differences between like cases had 13 of 16 signs right, but a median error of 53%, where 50% was allowed. That covers only the hosts Al, Fe, Ni, Cu, Ag, Ta and W."], "members": [{"member": "vacancy", "PBEsol": 0.94, "r²SCAN": 1.02, "RPBE": 0.87}, {"member": "Mg", "PBEsol": 0.43, "r²SCAN": 0.5, "RPBE": 0.43}, {"member": "Al", "PBEsol": 0.48, "r²SCAN": 0.53, "RPBE": 0.49}, {"member": "Si", "PBEsol": 0.79, "r²SCAN": 0.84, "RPBE": 0.81}, {"member": "P", "PBEsol": 1.15, "r²SCAN": 1.33, "RPBE": 1.17}, {"member": "S", "PBEsol": 1.15, "r²SCAN": 1.35, "RPBE": 1.12}, {"member": "Ar", "PBEsol": 1.47, "r²SCAN": 1.81, "RPBE": 1.51}, {"member": "Sc", "PBEsol": 0.15}, {"member": "Ti", "note": "Its record lists doubts.", "PBEsol": 0.0, "r²SCAN": 0.03, "RPBE": 0.01}, {"member": "V", "PBEsol": 0.04, "r²SCAN": 0.05, "RPBE": 0.04}, {"member": "Cr", "r²SCAN": 0.17, "RPBE": 0.16}, {"member": "Mn", "PBEsol": 0.51, "r²SCAN": 0.49, "RPBE": 0.46}, {"member": "Fe", "PBEsol": 0.58, "r²SCAN": 0.5, "RPBE": 0.5}, {"member": "Co", "note": "Its record lists doubts.", "PBEsol": 0.89, "r²SCAN": 0.5, "RPBE": 0.7}, {"member": "Ni", "PBEsol": 1.09, "r²SCAN": 1.07, "RPBE": 0.99}, {"member": "Cu", "PBEsol": 0.93, "r²SCAN": 0.94, "RPBE": 0.85}, {"member": "Zn", "PBEsol": 0.73, "r²SCAN": 0.77, "RPBE": 0.69}, {"member": "Ga", "PBEsol": 0.73, "r²SCAN": 0.78, "RPBE": 0.72}, {"member": "Ge", "PBEsol": 0.9, "r²SCAN": 0.98, "RPBE": 0.9}, {"member": "Y", "PBEsol": 0.46, "RPBE": 0.46}, {"member": "Zr", "PBEsol": 0.12}, {"member": "Nb", "note": "Its record lists doubts.", "PBEsol": 0.02, "r²SCAN": 0.03, "RPBE": 0.02}, {"member": "Mo", "PBEsol": 0.05, "r²SCAN": 0.05, "RPBE": 0.05}, {"member": "Ru", "PBEsol": 0.77, "r²SCAN": 0.76, "RPBE": 0.73}, {"member": "Rh", "PBEsol": 1.13, "r²SCAN": 1.12, "RPBE": 1.06}, {"member": "Pd", "PBEsol": 1.23, "r²SCAN": 1.22, "RPBE": 1.14}, {"member": "Ag", "PBEsol": 1.04, "r²SCAN": 1.07, "RPBE": 0.97}, {"member": "In", "PBEsol": 0.75, "r²SCAN": 0.8, "RPBE": 0.74}, {"member": "Sn", "PBEsol": 0.8, "r²SCAN": 0.85, "RPBE": 0.8}, {"member": "Sb", "PBEsol": 0.95, "r²SCAN": 1.02, "RPBE": 0.97}, {"member": "Hf", "PBEsol": 0.08, "RPBE": 0.1}, {"member": "Ta", "note": "Its record lists doubts.", "PBEsol": 0.0, "r²SCAN": 0.0, "RPBE": 0.0}, {"member": "Re", "PBEsol": 0.24, "r²SCAN": 0.22, "RPBE": 0.22}, {"member": "Os", "PBEsol": 0.66, "r²SCAN": 0.63, "RPBE": 0.62}, {"member": "Ir", "PBEsol": 1.11, "r²SCAN": 1.08, "RPBE": 1.05}, {"member": "Pt", "PBEsol": 1.39, "r²SCAN": 1.37, "RPBE": 1.3}, {"member": "Au", "PBEsol": 1.32, "r²SCAN": 1.32, "RPBE": 1.23}, {"member": "Bi", "PBEsol": 1.12, "r²SCAN": 1.23, "RPBE": 1.13}]}]}